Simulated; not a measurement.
{"series": "W clusters on Mo(110), with half a layer of O in threefold hollows (2×1)", "what_changes": "the number of atoms", "about": "These values are gathered from the members' own records, and the series may have further members that aren't given here. A pair of members is compared in the methods that have both. The methods disagree on it if two put it in opposite orders, each by more than any stated margin, and it's otherwise too close to tell if one is within that margin. Signs are counted likewise. A percentage is null where the mean size is within the margin. Agreement between methods doesn't show that they're right.", "quantities": [{"quantity": "energy per atom over the bulk metal, in eV", "methods_and_checks": ["Slab DFT in our DFT code, on the lowest flat and heaped clusters that a search with learned potentials and DFT found. Each semilocal method relaxed those, and any hybrid's or VASP's values are single points. A positive binding is a gain. One that breaks or much stretches a bond of the slab counts as reacted, and is used only where no other was found, or where most clusters react. A cluster is heaped if an atom sits on top of others, or stands over 1.2 Å above one and clearly further from the slab, so an upright one counts. Any other is called flat, and can be tilted, puckered or even three-dimensional. Either may be a saddle. This method missed our own marks against measurements. In r²SCAN+rVV10, dimers' binding on metals had a median error of 47% (0.09 eV; always guessing the measured median gives 34%), too strong in 6 of 14, with the right sign in 10 of 11 changes over 0.1 eV. Lone atoms' binding, nearly all on metals, had a median error of 26% (0.53 eV; always guessing the measured median gives 15%), too strong in 21 of 26, with the right sign in 48 of 62 changes over 0.1 eV. Whether the flat cluster of six is the lower gave the observed wetting in 50 of 59 pairs, and wrongly said 'wets' in 9 and 'does not wet' in 0, while guessing that metals alone are wetted gets 50. No nitride, silica or passivated face was among these. The search can miss a form's lowest cluster, and the slab, its mesh or a sheet's cell can be too small. A search of twice the effort from another seed, on 25 random pairs whose surface mostly stays intact, ended over 0.1 eV lower for 8 of 129 structures and as much higher for 1 (by at most 1.2 eV, or 11% of that one's binding against free atoms). It found 6 forms that the first hadn't, and missed 3. With a denser mesh (and a metal one layer thicker) or a wider sheet, the binding per atom of 12 clusters of four against free atoms moved by at most 0.09 eV (2%). Heaped less flat moved by at most 0.11 eV (10% of its mean size), but for one case whose new search missed the lowest heap, by 2.0 eV."], "members": [{"member": "2 atoms", "note": "In RPBE its lone adatom is another, from a wider search. The surface reacts, and a lower structure may well have been missed.", "r²SCAN+rVV10": 1.43, "RPBE": 1.13, "PBEsol": 1.36}, {"member": "3 atoms", "note": "In RPBE its lone adatom is another, from a wider search. The surface reacts, and a lower structure may well have been missed.", "r²SCAN+rVV10": 1.3, "RPBE": 0.92, "PBEsol": 1.24}], "agreement": {"margin": 0.04, "all methods": {"on_each_member's_sign": {"agree": 2, "disagree": 0}, "on_each_pair's_order": {"agree": 1, "disagree": 0}}, "RPBE against r²SCAN+rVV10": {"on_each_member's_sign": {"agree": 2, "disagree": 0}, "on_each_pair's_order": {"agree": 1, "disagree": 0}, "mean_difference": -0.34, "mean_absolute_difference_as_percent_of_the_mean_size": 24.9, "mean_absolute_difference_in_changes_between_members_as_percent_of_their_mean_size": 61.5}, "PBEsol against r²SCAN+rVV10": {"on_each_member's_sign": {"agree": 2, "disagree": 0}, "on_each_pair's_order": {"agree": 1, "disagree": 0}, "mean_difference": -0.065, "mean_absolute_difference_as_percent_of_the_mean_size": 4.8, "mean_absolute_difference_in_changes_between_members_as_percent_of_their_mean_size": 7.7}}}]}